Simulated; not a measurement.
{"series": "Ta clusters on α-cristobalite SiO₂(101) with 4.9 F per nm²", "what_changes": "the number of atoms", "about": "These values are gathered from the members' own records, and the series may have further members that aren't given here. A pair of members is compared in the methods that have both. The methods disagree on it if two put it in opposite orders, each by more than any stated margin, and it's otherwise too close to tell if one is within that margin. Signs are counted likewise. A percentage is null where the mean size is within the margin. Agreement between methods doesn't show that they're right.", "quantities": [{"quantity": "heaped less flat, for the whole cluster (positive if flat is lower), in eV", "methods_and_checks": ["Slab DFT in our DFT code, on the lowest flat and heaped clusters that a search with learned potentials and DFT found. Each semilocal method relaxed those, and any hybrid's or VASP's values are single points. A positive binding is a gain. One that breaks or much stretches a bond of the slab counts as reacted, and is used only where no other was found, or where most clusters react. A cluster is heaped if an atom sits on top of others, or stands over 1.2 Å above one and clearly further from the slab, so an upright one counts. Any other is called flat, and can be tilted, puckered or even three-dimensional. Either may be a saddle. This method missed our own marks against measurements. In r²SCAN+rVV10, dimers' binding on metals had a median error of 47% (0.09 eV; always guessing the measured median gives 34%), too strong in 6 of 14, with the right sign in 10 of 11 changes over 0.1 eV. Lone atoms' binding, nearly all on metals, had a median error of 26% (0.53 eV; always guessing the measured median gives 15%), too strong in 21 of 26, with the right sign in 48 of 62 changes over 0.1 eV. Whether the flat cluster of six is the lower gave the observed wetting in 50 of 59 pairs, and wrongly said 'wets' in 9 and 'does not wet' in 0, while guessing that metals alone are wetted gets 50. No nitride, silica or passivated face was among these. The search can miss a form's lowest cluster, and the slab, its mesh or a sheet's cell can be too small. A search of twice the effort from another seed, on 25 random pairs whose surface mostly stays intact, ended over 0.1 eV lower for 8 of 129 structures and as much higher for 1 (by at most 1.2 eV, or 11% of that one's binding against free atoms). It found 6 forms that the first hadn't, and missed 3. With a denser mesh (and a metal one layer thicker) or a wider sheet, the binding per atom of 12 clusters of four against free atoms moved by at most 0.09 eV (2%). Heaped less flat moved by at most 0.11 eV (10% of its mean size), but for one case whose new search missed the lowest heap, by 2.0 eV."], "members": [{"member": "2 atoms", "note": "Its heaped form reaches 1.6 Å deeper than the flat one, into the surface or a hollow of it, and so isn't a mound on top. A reacted structure lies 3.1 eV lower in r²SCAN+rVV10. Its own record lists doubts.", "r²SCAN+rVV10": 1.37, "PBEsol": 0.94, "rev-vdW-DF2": 1.16, "HSE06+D3(BJ)": 1.29}, {"member": "3 atoms", "note": "Its flat form's atoms differ in height by 1.4 Å, so that form isn't a level layer. A reacted structure lies 2.0 eV lower in r²SCAN+rVV10. Its own record lists doubts.", "r²SCAN+rVV10": 0.41, "PBEsol": 0.4, "rev-vdW-DF2": 0.23}, {"member": "4 atoms", "note": "A reacted structure lies 2.1 eV lower in r²SCAN+rVV10. Its own record lists doubts.", "r²SCAN+rVV10": -0.83, "PBEsol": -1.03, "rev-vdW-DF2": -1.06, "HSE06+D3(BJ)": -1.05}], "agreement": {"margin": 0.05, "all methods": {"on_each_member's_sign": {"agree": 3, "disagree": 0}, "on_each_pair's_order": {"agree": 3, "disagree": 0}}, "PBEsol against r²SCAN+rVV10": {"on_each_member's_sign": {"agree": 3, "disagree": 0}, "on_each_pair's_order": {"agree": 3, "disagree": 0}, "mean_difference": -0.213, "mean_absolute_difference_as_percent_of_the_mean_size": 24.5, "mean_absolute_difference_in_changes_between_members_as_percent_of_their_mean_size": 19.1}, "rev-vdW-DF2 against r²SCAN+rVV10": {"on_each_member's_sign": {"agree": 3, "disagree": 0}, "on_each_pair's_order": {"agree": 3, "disagree": 0}, "mean_difference": -0.207, "mean_absolute_difference_as_percent_of_the_mean_size": 23.8, "mean_absolute_difference_in_changes_between_members_as_percent_of_their_mean_size": 2.3}, "HSE06+D3(BJ) against r²SCAN+rVV10": {"on_each_member's_sign": {"agree": 2, "disagree": 0}, "on_each_pair's_order": {"agree": 1, "disagree": 0}, "mean_difference": -0.15, "mean_absolute_difference_as_percent_of_the_mean_size": 13.6, "mean_absolute_difference_in_changes_between_members_as_percent_of_their_mean_size": 6.4}}}, {"quantity": "binding of the last atom, against a lone adatom, in eV", "methods_and_checks": ["Slab DFT in our DFT code, on the lowest flat and heaped clusters that a search with learned potentials and DFT found. Each semilocal method relaxed those, and any hybrid's or VASP's values are single points. A positive binding is a gain. One that breaks or much stretches a bond of the slab counts as reacted, and is used only where no other was found, or where most clusters react. A cluster is heaped if an atom sits on top of others, or stands over 1.2 Å above one and clearly further from the slab, so an upright one counts. Any other is called flat, and can be tilted, puckered or even three-dimensional. Either may be a saddle. This method missed our own marks against measurements. In r²SCAN+rVV10, dimers' binding on metals had a median error of 47% (0.09 eV; always guessing the measured median gives 34%), too strong in 6 of 14, with the right sign in 10 of 11 changes over 0.1 eV. Lone atoms' binding, nearly all on metals, had a median error of 26% (0.53 eV; always guessing the measured median gives 15%), too strong in 21 of 26, with the right sign in 48 of 62 changes over 0.1 eV. Whether the flat cluster of six is the lower gave the observed wetting in 50 of 59 pairs, and wrongly said 'wets' in 9 and 'does not wet' in 0, while guessing that metals alone are wetted gets 50. No nitride, silica or passivated face was among these. The search can miss a form's lowest cluster, and the slab, its mesh or a sheet's cell can be too small. A search of twice the effort from another seed, on 25 random pairs whose surface mostly stays intact, ended over 0.1 eV lower for 8 of 129 structures and as much higher for 1 (by at most 1.2 eV, or 11% of that one's binding against free atoms). It found 6 forms that the first hadn't, and missed 3. With a denser mesh (and a metal one layer thicker) or a wider sheet, the binding per atom of 12 clusters of four against free atoms moved by at most 0.09 eV (2%). Heaped less flat moved by at most 0.11 eV (10% of its mean size), but for one case whose new search missed the lowest heap, by 2.0 eV."], "members": [{"member": "2 atoms", "note": "Its heaped form reaches 1.6 Å deeper than the flat one, into the surface or a hollow of it, and so isn't a mound on top. A reacted structure lies 3.1 eV lower in r²SCAN+rVV10. Its own record lists doubts.", "r²SCAN+rVV10": 5.54, "PBEsol": 6.79, "rev-vdW-DF2": 5.87, "HSE06+D3(BJ)": 4.73}, {"member": "3 atoms", "note": "Its flat form's atoms differ in height by 1.4 Å, so that form isn't a level layer. A reacted structure lies 2.0 eV lower in r²SCAN+rVV10. Its own record lists doubts.", "r²SCAN+rVV10": 5.63, "PBEsol": 6.8, "rev-vdW-DF2": 5.9}, {"member": "4 atoms", "note": "A reacted structure lies 2.1 eV lower in r²SCAN+rVV10. Its own record lists doubts.", "r²SCAN+rVV10": 5.98, "PBEsol": 6.96, "rev-vdW-DF2": 6.51}, {"member": "5 atoms", "note": "A reacted structure lies 2.1 eV lower in r²SCAN+rVV10. Its own record lists doubts.", "r²SCAN+rVV10": 6.25, "PBEsol": 7.02, "rev-vdW-DF2": 6.33}, {"member": "6 atoms", "note": "A reacted structure lies 2.4 eV lower in r²SCAN+rVV10. Its own record lists doubts.", "r²SCAN+rVV10": 6.1, "PBEsol": 6.92, "rev-vdW-DF2": 6.19}], "agreement": {"margin": 0.05, "all methods": {"on_each_member's_sign": {"agree": 5, "disagree": 0}, "on_each_pair's_order": {"agree": 7, "disagree": 2, "too_close_to_tell": 1}}, "PBEsol against r²SCAN+rVV10": {"on_each_member's_sign": {"agree": 5, "disagree": 0}, "on_each_pair's_order": {"agree": 8, "disagree": 0, "too_close_to_tell": 2}, "mean_difference": 0.998, "mean_absolute_difference_as_percent_of_the_mean_size": 16.9, "mean_absolute_difference_in_changes_between_members_as_percent_of_their_mean_size": 69.3}, "rev-vdW-DF2 against r²SCAN+rVV10": {"on_each_member's_sign": {"agree": 5, "disagree": 0}, "on_each_pair's_order": {"agree": 7, "disagree": 2, "too_close_to_tell": 1}, "mean_difference": 0.26, "mean_absolute_difference_as_percent_of_the_mean_size": 4.4, "mean_absolute_difference_in_changes_between_members_as_percent_of_their_mean_size": 60.3}}}, {"quantity": "energy per atom over the bulk metal, in eV", "methods_and_checks": ["Slab DFT in our DFT code, on the lowest flat and heaped clusters that a search with learned potentials and DFT found. Each semilocal method relaxed those, and any hybrid's or VASP's values are single points. A positive binding is a gain. One that breaks or much stretches a bond of the slab counts as reacted, and is used only where no other was found, or where most clusters react. A cluster is heaped if an atom sits on top of others, or stands over 1.2 Å above one and clearly further from the slab, so an upright one counts. Any other is called flat, and can be tilted, puckered or even three-dimensional. Either may be a saddle. This method missed our own marks against measurements. In r²SCAN+rVV10, dimers' binding on metals had a median error of 47% (0.09 eV; always guessing the measured median gives 34%), too strong in 6 of 14, with the right sign in 10 of 11 changes over 0.1 eV. Lone atoms' binding, nearly all on metals, had a median error of 26% (0.53 eV; always guessing the measured median gives 15%), too strong in 21 of 26, with the right sign in 48 of 62 changes over 0.1 eV. Whether the flat cluster of six is the lower gave the observed wetting in 50 of 59 pairs, and wrongly said 'wets' in 9 and 'does not wet' in 0, while guessing that metals alone are wetted gets 50. No nitride, silica or passivated face was among these. The search can miss a form's lowest cluster, and the slab, its mesh or a sheet's cell can be too small. A search of twice the effort from another seed, on 25 random pairs whose surface mostly stays intact, ended over 0.1 eV lower for 8 of 129 structures and as much higher for 1 (by at most 1.2 eV, or 11% of that one's binding against free atoms). It found 6 forms that the first hadn't, and missed 3. With a denser mesh (and a metal one layer thicker) or a wider sheet, the binding per atom of 12 clusters of four against free atoms moved by at most 0.09 eV (2%). Heaped less flat moved by at most 0.11 eV (10% of its mean size), but for one case whose new search missed the lowest heap, by 2.0 eV."], "members": [{"member": "2 atoms", "note": "Its heaped form reaches 1.6 Å deeper than the flat one, into the surface or a hollow of it, and so isn't a mound on top. A reacted structure lies 3.1 eV lower in r²SCAN+rVV10. Its own record lists doubts.", "r²SCAN+rVV10": 5.31, "PBEsol": 5.44, "rev-vdW-DF2": 5.14}, {"member": "3 atoms", "note": "Its flat form's atoms differ in height by 1.4 Å, so that form isn't a level layer. A reacted structure lies 2.0 eV lower in r²SCAN+rVV10. Its own record lists doubts.", "r²SCAN+rVV10": 4.36, "PBEsol": 4.3, "rev-vdW-DF2": 4.15}, {"member": "4 atoms", "note": "A reacted structure lies 2.1 eV lower in r²SCAN+rVV10. Its own record lists doubts.", "r²SCAN+rVV10": 3.79, "PBEsol": 3.7, "rev-vdW-DF2": 3.5}, {"member": "5 atoms", "note": "A reacted structure lies 2.1 eV lower in r²SCAN+rVV10. Its own record lists doubts.", "r²SCAN+rVV10": 3.4, "PBEsol": 3.32, "rev-vdW-DF2": 3.15}, {"member": "6 atoms", "note": "A reacted structure lies 2.4 eV lower in r²SCAN+rVV10. Its own record lists doubts.", "r²SCAN+rVV10": 3.16, "PBEsol": 3.09, "rev-vdW-DF2": 2.94}], "agreement": {"margin": 0.04, "all methods": {"on_each_member's_sign": {"agree": 5, "disagree": 0}, "on_each_pair's_order": {"agree": 10, "disagree": 0}}, "PBEsol against r²SCAN+rVV10": {"on_each_member's_sign": {"agree": 5, "disagree": 0}, "on_each_pair's_order": {"agree": 10, "disagree": 0}, "mean_difference": -0.034, "mean_absolute_difference_as_percent_of_the_mean_size": 2.1, "mean_absolute_difference_in_changes_between_members_as_percent_of_their_mean_size": 8.7}, "rev-vdW-DF2 against r²SCAN+rVV10": {"on_each_member's_sign": {"agree": 5, "disagree": 0}, "on_each_pair's_order": {"agree": 10, "disagree": 0}, "mean_difference": -0.228, "mean_absolute_difference_as_percent_of_the_mean_size": 5.7, "mean_absolute_difference_in_changes_between_members_as_percent_of_their_mean_size": 5.3}}}]}